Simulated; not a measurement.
{"formula": "La2GeRuO8", "space_group": "C2", "property": "effective masses", "method": {"name": "r²SCAN without spin–orbit coupling or phonons, as the bare bands' conductivity masses, averaged over each edge's carriers at 300 K", "program": "The DFT code and BoltzTraP2 26.3.1", "known_error": "We have no test on magnets or on bands as narrow as its electrons' and holes', whose masses depend strongly on the functional, and whose real carriers often hop as small polarons."}, "notes": ["A carrier's mass is the harmonic mean over directions.", "The distance to the next band is the least at one k-point, among the states within 0.1 eV of the edge.", "The moments are held in their order, which a real crystal may have lost at 300 K. Another order, even of nearly the same energy, can halve or double a heavy mass.", "The remaining notes are on the crystal's structure and ground state.", "r²SCAN can choose the wrong magnetic order, or give one to a crystal that really has none."], "caution": "Some of these results are doubtful; see the notes after them.", "structure": {"cell": {"a": 7.178, "b": 11.668, "c": 5.023, "beta": 130.2}, "sites": [["La", "2a", 0, 0, 0], ["La", "2b", 0, 0.2664, 0.5], ["Ge", "2a", 0, 0.5164, 0], ["Ru", "2b", 0, 0.7232, 0.5], ["O", "4c", 0.1292, 0.8288, 0.3973], ["O", "4c", 0.1495, 0.4295, 0.9036], ["O", "4c", 0.2043, 0.5989, 0.3915], ["O", "4c", 0.2347, 0.175, 0.0744]], "relaxed_in": "r²SCAN", "starting_structure": "a guess, made by putting other elements into another crystal's structure, and relaxing or resizing it with learned potentials"}, "values": {"electron_mass_mₑ": 3.6, "electron_masses_by_direction_mₑ": {"along a": 1.3, "along b": 18, "normal to the ab plane": 40}, "electron_density_of_states_mass_mₑ": 5.4, "effective_density_of_conduction_states_at_300_K_per_cm3": 3.1e+20, "distance_to_the_next_conduction_band_of_its_spin_eV": 0.11, "hole_mass_mₑ": 6.9, "hole_masses_by_direction_mₑ": {"at 3° from the normal to the ab plane": 3.3, "along b": 12, "at 3° from a": 21}, "hole_density_of_states_mass_mₑ": 7.8, "effective_density_of_valence_states_at_300_K_per_cm3": 5.5e+20, "distance_to_the_next_valence_band_of_its_spin_eV": 0.38}, "ground_state": {"method": "r²SCAN", "program": "dft", "energy_above_hull_meV_per_atom": 20, "magnetic_order": "antiferromagnetic"}, "notes_on_the_results": {"notes": ["The gap of these bands, 0.71 eV, is well under HSE06's, 2.01, so their edges may be other states than the real ones, or have other shapes.", "The magnetic cell is twice as large as the crystal's primitive cell. That folds the bands, so the next band can be the same one, brought from another wavevector.", "The remaining notes are on the crystal's structure and ground state.", "Without a U, the gap in r²SCAN of a compound with moments on an open d shell can be several times too narrow.", "The ground state leaves out spin–orbit coupling, which is strong on Ru, and can change or remove the moments, and with them the order and any gap."]}, "run_times": {"this_property": ["r²SCAN single point with band energies, 4 runs (24 atoms, 128 k-points, spin-polarised): from 53 s (bands at 55 k-points) to 2.3 min (bands at 320 k-points) on 16 vCPUs (AMD EPYC), summing to 7.4 min.", "BoltzTraP2, band interpolation and Boltzmann transport (24 atoms, 8 bands, 304 irreducible k-points): 3 s on 4 vCPUs (AMD EPYC).", "Together these used 2.0 vCPU-hours."]}}